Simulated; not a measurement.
{"material": "P6/mmm SrAg₅(0001) on Fm-3m CaF₂(111)", "family": "metals on semiconductors and insulators", "design": {"substrate": "CaF2", "film": "SrAg5", "fit": 1}, "method": "One abrupt interface between two stoichiometric slabs in vacuum, at 0 K, with the film strained to the substrate. Indices are on the axes of each space group's standard setting. Each crystal was relaxed beforehand in r²SCAN+rVV10 in VASP. The learned potential PET-MAD ranked its faces and endings, and with D3 chose the arrangement, and but for magnetic metals and some other magnets set the film's thinning and inner displacements and each slab's far face, which DFT holds as they are. r²SCAN+rVV10 in our DFT code (PAW, 480 eV, dipole correction) relaxed up to 6 Å on each side of the interface, and the same atoms of each slab alone, for up to three pairs of endings. The values are those of the pair with the highest work of separation less the cost of its two cuts, which is the potential's less what the bare slabs gain in DFT. Band edges are those of the unstrained bulk crystals in HSE06, plus any spin–orbit shift from r²SCAN in VASP, lined up by the atoms' potentials in each slab's middle, and followed to the interface along any field there.", "check_against_measurements": {"summary": "The barriers were compared with published measurements on 249 pairs, whatever face was measured and with a pair's two barriers related by its measured gap, and were 0.45 eV off for electrons and 0.53 for holes (root mean square), with the largest misses on wide gaps. Their differences between two substrates under one metal beat predicting none, though for electrons only narrowly without the gaps of over 5 eV, but those between two metals on one substrate didn't: they were 0.44 eV off against 0.38, though 70% of those measured at 0.2 eV or more had the right sign. The works were compared with those of 62 pairs, mostly from liquid drops on ceramics or glass and then raised by 28% (the median by which the solid metals' calculated surface energies exceed their liquids' measured surface tensions), and were 0.76 J/m² too high on average, most of all on nitrides, SiC and diamond, and their differences were worse than predicting none (1.04 against 0.54 J/m²). The dipole is unchecked. Where two metals' barriers were calculated to differ by 0.65 eV or more, the measured difference was typically a third of that, so a ranking of metals is the calculation's, and may not hold in real contacts. The 25 electron barriers that were calculated at 0.6 eV or less, with 1.5 eV or more for holes, were 0.5 eV too low on average. About a fifth of the library was added after this comparison: most of its magnets, ordered alloys and semimetals, every crystal of over 24 atoms, and those with Pr, Nd or a noble gas. Eleven electron barriers with those metals, seven of them Cr's, were then 0.77 eV off, or 0.43 without Cr on BN, which was 2.2 eV too low. Three more were stopped unfinished.", "properties": {"electron barrier": {"bar": "missed, with an error in a change of substrate of 0.63 eV, against a bar of 0.40 and 1.31 for predicting no change", "least_change_taken_as_resolved": "0.65 eV"}, "hole barrier": {"bar": "missed, with an error in a change of substrate of 0.80 eV, against a bar of 0.40 and 1.71 for predicting no change", "least_change_taken_as_resolved": "0.8 eV"}}, "failed": {"a barrier's change between two metals on one substrate": "an error of 0.44 eV, against a bar of 0.40 and 0.38 for predicting no change", "work of separation": "an error in a change of 1.04 J/m², against a bar of 0.45 and 0.54 for predicting no change"}}, "known_limit": "Against measurements of liquid metals on crystals with a gap, this method's works of separation did worse than predicting no change. They are those of ideal, clean faces, and can be many times the measured ones, above all on diamond, SiC and nitrides. Our DFT code often warns that a k-mesh, which is shifted off Γ, lacks the crystal's symmetry. For 107 bulk crystals with that warning, the HSE06 gaps were within 0.1 eV of VASP's. Its effect on the slabs is untested.", "warnings": ["Nothing tests how far the two crystals would react in time, or whether this interface could be grown. Other faces, endings or oxygen contents can give very different values."], "substrate": {"formula": "CaF2", "space_group": "Fm-3m", "lattice_lengths_A": [5.427, 5.427, 5.427], "face": "(111)", "cells_in_the_ending": 1, "outer_planes_before_relaxing": "F, Ca at 0.8 Å, F at 1.6 Å", "on_the_relaxed_bare_face": "each element's outermost atom lies at a depth of 0.0 Å for F and 0.8 Å for Ca", "hse06_gap_eV": 9.49, "r2scan_rvv10_gap_without_spin_orbit_coupling_eV": 7.94, "spin_orbit_coupling_included": false, "bare_ionisation_energy_eV": 9.66, "bare_electron_affinity_eV": 0.16}, "film": {"formula": "SrAg5", "space_group": "P6/mmm", "lattice_lengths_A": [5.697, 5.697, 4.548], "face": "(0001)", "cells_in_the_ending": 1, "outer_planes_before_relaxing": "SrAg₂, Ag₃ at 2.3 Å", "on_the_relaxed_bare_face": "each element's outermost atom lies at a depth of 0.0 Å for Ag and 0.3 Å for Sr", "note": "The lattice lengths are the unstrained crystal's, and the bare levels the strained film's.", "bare_work_function_eV": 3.63}, "fit": "3 cells of SrAg₅(0001) on 7 of CaF₂(111), with [01-10] along [2-31], in 89.3 Å² and 180 atoms; the film is strained by +2.9% and +2.9% in the plane and −2.3% along its normal", "values": {"electron_barrier_eV": 2.56, "hole_barrier_eV": 6.94, "work_of_separation_J_per_m2": 0.48, "shortest_distance_across_A": 2.42, "interface_dipole_eV": 0.91}, "standard_errors": {}, "definitions": {"electron_barrier_eV": "The substrate's conduction edge less the Fermi level.", "hole_barrier_eV": "The Fermi level less the substrate's valence edge.", "work_of_separation_J_per_m2": "The energy to part the interface into two relaxed slabs, with the film still strained.", "shortest_distance_across_A": "The shortest distance between an atom of the substrate and one of the film.", "interface_dipole_eV": "How far joining raises the film's levels against the substrate's, from where a common vacuum level puts them."}, "search": ["the learned potential PET-MAD, with D3's dispersion, relaxed 32 placings of 2 pairs of endings, and has a work of separation of 0.78 J/m² for this one", "CaF₂ ends, before relaxing and in one cell of its face, in F, Ca at 0.8 Å, F at 1.6 Å", "SrAg₅ ends, before relaxing and in one cell of its face, in SrAg₂, Ag₃ at 2.3 Å"], "other_endings": ["in the same DFT with SrAg₅ ending in Ag₃, SrAg₂ at 2.3 Å, which ranks 0.10 J/m² behind: electron barrier 3.40 eV, hole barrier 6.09 eV, dipole +0.58 eV and work of separation 0.38 J/m², with a bare work function of 4.14 eV for SrAg₅ and Ag–F nearest across (its joined cell's furthest atom, of Sr, moved 0.33 Å)"], "bonding": "shortest distance across 2.42 Å (Sr–F, the film's atom first); contacts within 1.17 times their covalent radii and 0.7 Å of both atoms' shortest: Sr–F 3.4 per nm² at 2.42–2.43 Å, Ag–Ca 4.5 per nm² at 3.45–3.54 Å", "structure": {"cell_A": [[-1.919, 9.97, 0.0], [-7.675, -6.647, 0.0], [0.0, 0.0, 44.8]], "symbols": "F Ca F F Ca F F Ca F F Ca F F Ca F F Ca F F Ca F F Ca F F Ca F F Ca F F Ca F F Ca F F Ca F F Ca F F Ca F F Ca F F Ca F F Ca F F Ca F F Ca F F Ca F F Ca F F Ca F F Ca F F Ca F F Ca F F Ca F F Ca F F Ca F F Ca F F Ca F F Ca F F Ca F F Ca F F Ca F F Ca F F Ca F F Ca F F Ca F F Ca F F Ca F F Ca F Ag Ag Ag Sr Ag Ag Ag Ag Ag Sr Ag Ag Ag Ag Ag Sr Ag Ag Ag Ag Ag Sr Ag Ag Ag Ag Ag Sr Ag Ag Ag Ag Ag Sr Ag Ag Ag Ag Ag Sr Ag Ag Ag Ag Ag Sr Ag Ag Ag Ag Ag Sr Ag Ag", "substrate_atoms": 126, "positions_from_the_learned_potential_A": [[-5.75, -3.32, 6.96], [-3.84, -2.22, 7.77], [-5.75, -1.11, 8.56], [-3.84, -2.22, 10.1], [-5.76, -1.11, 10.89], [-5.76, -3.32, 11.68], [-5.76, -1.11, 13.25], [-5.76, -3.32, 14.03], [-3.84, -2.22, 14.81], [-5.76, -3.32, 16.38], [-3.84, -2.22, 17.16], [-5.76, -1.11, 17.95], [-3.83, -2.18, 19.58], [-5.77, -1.11, 20.26], [-5.75, -3.32, 21.08], [-5.79, -1.12, 22.62], [-5.76, -3.32, 23.37], [-3.87, -2.24, 24.25], [-7.67, 0.0, 6.96], [-5.75, 1.11, 7.77], [-7.67, 2.22, 8.56], [-5.76, 1.11, 10.1], [-7.68, 2.21, 10.89], [-7.67, -0.0, 11.68], [-7.67, 2.22, 13.25], [-7.67, -0.0, 14.03], [-5.76, 1.11, 14.81], [-7.67, -0.0, 16.38], [-5.76, 1.11, 17.16], [-7.67, 2.22, 17.95], [-5.76, 1.1, 19.56], [-7.65, 2.2, 20.27], [-7.73, -0.02, 21.13], [-7.51, 2.16, 22.76], [-7.76, -0.08, 23.39], [-5.93, 0.55, 24.68], [-3.83, 0.0, 6.96], [-1.92, 1.11, 7.77], [-3.83, 2.22, 8.56], [-1.92, 1.11, 10.1], [-3.84, 2.21, 10.89], [-3.84, -0.0, 11.68], [-3.84, 2.22, 13.25], [-3.84, -0.0, 14.03], [-1.92, 1.11, 14.81], [-3.84, -0.0, 16.38], [-1.92, 1.11, 17.16], [-3.84, 2.22, 17.95], [-1.91, 1.11, 19.56], [-3.84, 2.22, 20.24], [-3.86, 0.09, 21.2], [-3.84, 2.21, 23.16], [-3.95, -0.07, 23.49], [-1.33, 1.23, 24.68], [-5.75, 3.33, 6.96], [-3.84, 4.43, 7.77], [-5.75, 5.54, 8.56], [-3.84, 4.43, 10.1], [-5.76, 5.54, 10.89], [-5.76, 3.32, 11.68], [-5.76, 5.54, 13.25], [-5.76, 3.32, 14.03], [-3.84, 4.43, 14.81], [-5.76, 3.32, 16.38], [-3.84, 4.43, 17.16], [-5.76, 5.54, 17.95], [-3.84, 4.44, 19.56], [-5.75, 5.55, 20.25], [-5.67, 3.3, 21.2], [-5.75, 5.57, 22.62], [-5.75, 3.46, 23.49], [-4.16, 4.84, 24.65], [-9.59, 3.33, 6.96], [-7.67, 4.43, 7.77], [-7.67, -4.43, 8.56], [-7.67, 4.43, 10.1], [-7.68, -4.43, 10.89], [-1.92, 9.97, 11.68], [-7.67, -4.43, 13.25], [0.0, 0.0, 14.03], [-7.67, 4.43, 14.81], [0.0, 0.0, 16.38], [-7.67, 4.43, 17.16], [-7.67, -4.43, 17.95], [-7.64, 4.41, 19.58], [-7.67, -4.44, 20.26], [-9.54, 3.28, 21.13], [-7.65, -4.45, 22.61], [-9.47, 3.29, 23.37], [-7.68, 4.47, 24.26], [-1.91, 3.33, 6.96], [-7.67, -2.22, 7.77], [-1.91, 5.54, 8.56], [-7.67, -2.22, 10.1], [-1.92, 5.54, 10.89], [-1.92, 3.32, 11.68], [-1.92, 5.54, 13.25], [-1.92, 3.32, 14.03], [-7.67, -2.22, 14.81], [-1.92, 3.32, 16.38], [-7.67, -2.22, 17.16], [-1.92, 5.54, 17.95], [-7.71, -2.23, 19.58], [-1.94, 5.53, 20.27], [-1.99, 3.27, 21.2], [-2.03, 5.44, 22.75], [-1.81, 3.27, 23.5], [-7.64, -2.24, 24.26], [-3.83, 6.65, 6.96], [-1.92, 7.75, 7.77], [-1.91, -1.11, 8.56], [-1.92, 7.75, 10.1], [-1.92, -1.11, 10.89], [-3.84, 6.64, 11.68], [-1.92, -1.11, 13.25], [-3.84, 6.65, 14.03], [-1.92, 7.75, 14.81], [-3.84, 6.65, 16.38], [-1.92, 7.75, 17.16], [-1.92, -1.11, 17.95], [-1.92, 7.76, 19.55], [-1.91, -1.08, 20.26], [-3.83, 6.71, 21.13], [-1.95, -0.94, 22.75], [-3.86, 6.77, 23.37], [-1.92, 7.76, 24.16], [-1.52, 6.06, 37.84], [-7.28, -2.8, 37.84], [-2.48, 3.29, 37.84], [-4.39, 5.51, 35.78], [-1.2, 4.4, 35.64], [-3.76, 2.19, 35.64], [-1.52, 6.06, 33.43], [-7.27, -2.8, 33.43], [-2.48, 3.29, 33.43], [-4.4, 5.51, 31.28], [-1.22, 4.4, 31.2], [-3.75, 2.19, 31.19], [-1.53, 6.08, 28.99], [-7.28, -2.79, 29.0], [-2.48, 3.3, 28.94], [-4.41, 5.41, 26.96], [-1.15, 4.54, 26.74], [-3.8, 2.18, 26.7], [-3.44, 0.53, 37.84], [-3.44, 8.28, 37.84], [-4.4, -2.24, 37.84], [-6.31, -0.03, 35.78], [-3.11, -1.14, 35.64], [-5.68, -3.35, 35.64], [-3.44, 0.52, 33.43], [-3.44, 8.28, 33.43], [-4.4, -2.25, 33.43], [-6.31, -0.03, 31.29], [-3.11, -1.13, 31.21], [-5.67, -3.35, 31.21], [-3.43, 0.51, 28.96], [-3.43, 8.27, 28.99], [-4.39, -2.25, 28.99], [-6.24, 0.01, 26.98], [-3.03, -1.2, 26.73], [-5.69, -3.35, 26.79], [-7.28, 4.96, 37.84], [-5.36, 2.74, 37.84], [-8.24, 2.19, 37.84], [-0.56, 1.08, 35.78], [-6.95, 3.3, 35.64], [-1.84, 7.73, 35.64], [-7.27, 4.95, 33.43], [-5.36, 2.74, 33.43], [-8.24, 2.18, 33.43], [-0.55, 1.08, 31.28], [-6.96, 3.28, 31.21], [-1.84, 7.73, 31.22], [-7.28, 4.94, 29.0], [-5.36, 2.74, 28.97], [-8.26, 2.18, 28.98], [-0.64, 1.15, 26.96], [-7.05, 3.26, 26.74], [-1.86, 7.72, 26.71]], "relaxed_positions_A": [[-5.75, -3.32, 6.96], [-3.84, -2.22, 7.77], [-5.75, -1.11, 8.56], [-3.84, -2.22, 10.1], [-5.76, -1.11, 10.89], [-5.76, -3.32, 11.68], [-5.76, -1.11, 13.25], [-5.76, -3.32, 14.03], [-3.84, -2.22, 14.81], [-5.76, -3.32, 16.38], [-3.84, -2.22, 17.16], [-5.76, -1.11, 17.95], [-3.83, -2.19, 19.52], [-5.76, -1.11, 20.28], [-5.75, -3.32, 21.04], [-5.77, -1.08, 22.56], [-5.75, -3.33, 23.38], [-3.86, -2.24, 24.04], [-7.67, 0.0, 6.96], [-5.75, 1.11, 7.77], [-7.67, 2.22, 8.56], [-5.76, 1.11, 10.1], [-7.68, 2.21, 10.89], [-7.67, -0.0, 11.68], [-7.67, 2.22, 13.25], [-7.67, 0.0, 14.03], [-5.76, 1.11, 14.81], [-7.67, 0.0, 16.38], [-5.76, 1.11, 17.16], [-7.67, 2.22, 17.95], [-5.76, 1.1, 19.51], [-7.64, 2.2, 20.3], [-7.74, -0.03, 21.07], [-7.47, 2.15, 22.66], [-7.76, -0.08, 23.36], [-5.93, 0.59, 24.59], [-3.83, 0.0, 6.96], [-1.92, 1.11, 7.77], [-3.83, 2.22, 8.56], [-1.92, 1.11, 10.1], [-3.84, 2.21, 10.89], [-3.84, -0.0, 11.68], [-3.84, 2.22, 13.25], [-3.84, 0.0, 14.03], [-1.92, 1.11, 14.81], [-3.84, 0.0, 16.38], [-1.92, 1.11, 17.16], [-3.84, 2.22, 17.95], [-1.91, 1.11, 19.51], [-3.84, 2.22, 20.31], [-3.86, 0.07, 21.11], [-3.83, 2.21, 22.97], [-3.94, -0.06, 23.52], [-1.31, 1.22, 24.61], [-5.75, 3.33, 6.96], [-3.84, 4.43, 7.77], [-5.75, 5.54, 8.56], [-3.84, 4.43, 10.1], [-5.76, 5.54, 10.89], [-5.76, 3.32, 11.68], [-5.76, 5.54, 13.25], [-5.76, 3.32, 14.03], [-3.84, 4.43, 14.81], [-5.76, 3.32, 16.38], [-3.84, 4.43, 17.16], [-5.76, 5.54, 17.95], [-3.84, 4.44, 19.51], [-5.75, 5.54, 20.28], [-5.68, 3.3, 21.12], [-5.72, 5.52, 22.56], [-5.75, 3.43, 23.54], [-4.18, 4.84, 24.59], [-9.59, 3.33, 6.96], [-7.67, 4.43, 7.77], [-7.67, -4.43, 8.56], [-7.67, 4.43, 10.1], [-7.68, -4.43, 10.89], [-1.92, 9.97, 11.68], [-7.67, -4.43, 13.25], [0.0, 0.0, 14.03], [-7.67, 4.43, 14.81], [0.0, 0.0, 16.38], [-7.67, 4.43, 17.16], [-7.67, -4.43, 17.95], [-7.65, 4.41, 19.52], [-7.68, -4.43, 20.28], [-9.53, 3.28, 21.06], [-7.7, -4.45, 22.55], [-9.48, 3.29, 23.34], [-7.68, 4.47, 24.05], [-1.91, 3.33, 6.96], [-7.67, -2.22, 7.77], [-1.91, 5.54, 8.56], [-7.67, -2.22, 10.1], [-1.92, 5.54, 10.89], [-1.92, 3.32, 11.68], [-1.92, 5.54, 13.25], [-1.92, 3.32, 14.03], [-7.67, -2.22, 14.81], [-1.92, 3.32, 16.38], [-7.67, -2.22, 17.16], [-1.92, 5.54, 17.95], [-7.7, -2.23, 19.52], [-1.95, 5.52, 20.3], [-1.97, 3.27, 21.11], [-2.06, 5.39, 22.67], [-1.82, 3.27, 23.55], [-7.63, -2.24, 24.08], [-3.83, 6.65, 6.96], [-1.92, 7.75, 7.77], [-1.91, -1.11, 8.56], [-1.92, 7.75, 10.1], [-1.92, -1.11, 10.89], [-3.84, 6.64, 11.68], [-1.92, -1.11, 13.25], [-3.84, 6.65, 14.03], [-1.92, 7.75, 14.81], [-3.84, 6.65, 16.38], [-1.92, 7.75, 17.16], [-1.92, -1.11, 17.95], [-1.92, 7.75, 19.5], [-1.92, -1.07, 20.3], [-3.83, 6.71, 21.06], [-1.96, -0.89, 22.66], [-3.86, 6.75, 23.35], [-1.92, 7.76, 23.87], [-1.53, 6.08, 37.91], [-7.29, -2.78, 37.91], [-2.49, 3.31, 37.91], [-4.4, 5.52, 35.85], [-1.2, 4.42, 35.72], [-3.76, 2.2, 35.71], [-1.53, 6.07, 33.51], [-7.28, -2.78, 33.51], [-2.49, 3.31, 33.51], [-4.41, 5.52, 31.32], [-1.23, 4.41, 31.26], [-3.75, 2.2, 31.25], [-1.51, 6.09, 29.05], [-7.28, -2.77, 29.02], [-2.47, 3.3, 29.01], [-4.4, 5.4, 26.94], [-1.23, 4.54, 26.78], [-3.73, 2.18, 26.77], [-3.45, 0.54, 37.91], [-3.45, 8.29, 37.91], [-4.41, -2.23, 37.91], [-6.32, -0.02, 35.85], [-3.12, -1.12, 35.72], [-5.68, -3.34, 35.71], [-3.44, 0.54, 33.51], [-3.44, 8.29, 33.51], [-4.41, -2.23, 33.51], [-6.32, -0.02, 31.31], [-3.12, -1.12, 31.27], [-5.68, -3.34, 31.27], [-3.46, 0.53, 29.02], [-3.44, 8.27, 29.02], [-4.39, -2.24, 29.05], [-6.25, 0.05, 26.93], [-3.12, -1.16, 26.79], [-5.64, -3.35, 26.82], [-7.29, 4.97, 37.91], [-5.37, 2.76, 37.91], [-8.25, 2.2, 37.91], [-0.56, 1.09, 35.85], [-6.96, 3.31, 35.72], [-1.85, 7.74, 35.71], [-7.28, 4.97, 33.51], [-5.36, 2.75, 33.51], [-8.24, 2.2, 33.51], [-0.56, 1.09, 31.31], [-6.97, 3.29, 31.27], [-1.84, 7.74, 31.27], [-7.29, 4.96, 29.05], [-5.37, 2.76, 29.01], [-8.28, 2.21, 29.03], [-0.66, 1.14, 26.93], [-7.08, 3.3, 26.79], [-1.81, 7.7, 26.76]], "largest_force_eV_per_A": 0.039}, "run_times": ["structure search with the learned potential PET-MAD and D3 (180 atoms): 379 s on 16 vCPUs (AMD EPYC).", "r²SCAN+rVV10 potentials and edges of a bulk crystal in our DFT code (3 atoms): 9 s on 16 vCPUs (Intel Xeon).", "HSE06 band edges of a bulk crystal in our DFT code (3 atoms): 5 s on 16 vCPUs (Intel Xeon).", "r²SCAN+rVV10 relaxation of a slab in our DFT code, 5 runs (54 to 180 atoms): 39 to 1,385 s each on 16 vCPUs (Intel Xeon).", "r²SCAN+rVV10 single point of a slab in our DFT code, 2 runs (180 atoms): 249 to 250 s each on 60 vCPUs (Intel Xeon).", "r²SCAN+rVV10 single point of a slab in our DFT code, 3 runs (54 to 126 atoms): 70 to 243 s each on 16 vCPUs (AMD EPYC, Intel Xeon)."]}